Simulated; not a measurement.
{"formula": "Y3BiO7", "space_group": "P-1", "property": "surface energy and band edges", "of": {"face": "(0 0 1)", "terminations": ["O, with Bi at 0.27 Å and O at 0.62 Å beneath it as cut", "O, with O at 0.62 Å beneath it as cut"]}, "method": {"name": "r²SCAN on a slab", "program": "dft"}, "notes": ["The cut isn't flat, but goes round some atoms.", "The cut breaks 19.2 Y–O (2.32 to 2.81 Å) and 7.2 Bi–O (2.05 to 2.13 Å) bonds per nm², for the two new faces together.", "The slab's two sides differ, so its energy and stress are their means, and any pair of numbers is in the order of the terminations.", "The slab is bare and stoichiometric. A learned potential (PET-OMat) chose its cut.", "The values leave out spin–orbit coupling.", "The remaining notes are on the crystal's structure and ground state.", "The gap in r²SCAN is typically 20 to 30% too narrow, by our tests."], "caution": "Some of these results are doubtful; see the notes after them.", "structure": {"cell": {"a": 6.497, "b": 6.488, "c": 7.643, "alpha": 73.1, "beta": 89.69, "gamma": 81.3}, "sites": [["Y", "2i", 0.2651, 0.4768, 0.3869], ["Y", "2i", 0.271, 0.4629, 0.8827], ["Y", "2i", 0.462, 0.9944, 0.2516], ["Bi", "1a", 0, 0, 0], ["Bi", "1b", 0, 0, 0.5], ["O", "2i", 0.0672, 0.6517, 0.6206], ["O", "2i", 0.0741, 0.6708, 0.0366], ["O", "2i", 0.1209, 0.9013, 0.2754], ["O", "2i", 0.2964, 0.0712, 0.5145], ["O", "2i", 0.2996, 0.0759, 0.9517], ["O", "2i", 0.4436, 0.3515, 0.1671], ["O", "2i", 0.4545, 0.3624, 0.6555]], "relaxed_in": "r²SCAN", "starting_structure": "a guess, made by putting other elements into another crystal's structure, and relaxing or resizing it with learned potentials", "slab": {"atoms": 66, "thickness_A": 21.9, "surface_cell": {"a": 6.49, "b": 6.5, "gamma": 98.7}}}, "values": {"mean_surface_energy_J_per_m2": null, "ionisation_energy_eV": null, "electron_affinity_eV": null}, "ground_state": {"method": "r²SCAN", "program": "dft", "energy_above_hull_meV_per_atom": 0, "magnetic_order": "none"}, "notes_on_the_results": {"notes": ["As cut, the slab has an electric field inside, from a polar cut or from charge that passes between its sides, and it wasn't relaxed. Another termination of this face needn't have one. Such a field tilts a slab's levels, and makes its energy depend on its thickness. So its figures are unreliable, and none is given as a value.", "The remaining notes are on the crystal's structure and ground state.", "Learned potentials relaxed some other structures of this formula and put them higher, and DFT didn't calculate them, so one may still be lower."], "on_the_method": {"known_error": "None applies, since it gives no value."}}, "run_times": {"this_property": ["The learned potential PET-OMat, first guess at the structure, which DFT may not use (22 atoms): 9 s on 4 vCPUs (Intel Xeon).", "The learned potential PET-OMat, screening and relaxations of candidate slabs, 4 runs: from 3.1 min (at most 128 atoms, 1 face) to 9.1 min (at most 128 atoms, 15 faces) on 16 vCPUs (AMD EPYC), summing to 22 min.", "r²SCAN relaxation in a fixed cell, 6 runs (cell with vacuum): from 17 s (44 atoms, 9 k-points, 5 steps) to 2.4 min (132 atoms, 6 k-points, 6 steps) on 16 vCPUs, summing to 7.7 min.", "r²SCAN single point, 24 runs: from 6 s (22 atoms, 64 k-points) to 5.5 min (66 atoms, 72 k-points, cell with vacuum) on 16 vCPUs, summing to 29 min.", "r²SCAN single point with band energies, 3 runs (cell with vacuum): from 66 s (66 atoms, 20 k-points, bands at 20 k-points) to 4.5 min (132 atoms, 9 k-points, bands at 17 k-points) on 16 vCPUs, summing to 8.1 min.", "r²SCAN single point with band energies, 2 runs (22 atoms, bands at 1 k-point): 11 s (24 k-points) and 12 s (36 k-points) on 4 vCPUs (AMD EPYC).", "HSE06 single point with band energies (22 atoms, 36 k-points, bands at 1 k-point): 32 s on 16 vCPUs (AMD EPYC).", "HSE06 single point, 3 runs (cell with vacuum): from 68 s (88 atoms, 2 k-points) to 3.2 min (88 atoms, 4 k-points) on 16 vCPUs, summing to 5.5 min.", "Together these used 19 vCPU-hours.", "These runs were for 5 cuts of its faces together."]}}